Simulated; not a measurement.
{"series": "Pairs of Si on a site of Hf with a defect on a site of Hf in polar Hf0.5Zr0.5O2 with its cations ordered, at the charge +1", "what_changes": "the partner", "about": "These values are gathered from the members' own records, and the series may have further members that aren't given here. A pair of members is compared in the methods that have both. The methods disagree on it if two put it in opposite orders, each by more than any stated margin, and it's otherwise too close to tell if one is within that margin. Signs are counted likewise. A percentage is null where the mean size is within the margin. Agreement between methods doesn't show that they're right.", "quantities": [{"quantity": "the relaxation volume with the Fermi level tied to the conduction band's edge, in Å³", "methods_and_checks": ["Plane-wave PAW DFT, from supercells' stresses, with each method on its own lattice. Against measurements, and as a share of their mean size, HSE06 missed the volumes of 12 dopants in Si, Ge, GaAs and diamond by 20% on average, the pressure shifts of 16 levels in Si, Ge, GaAs and InP by 19%, and the traceless dipoles of 6 defects in Si and diamond by 26%, with every clear sign right. Most of those levels' shifts are largely the band's own. No other host was checked, and so no oxide or nitride."], "members": [{"member": "Ta on a site of Hf", "HSE06": -0.5, "DD-r²SCAN": -0.3, "r²SCAN": 0.1}, {"member": "W on a site of Hf", "HSE06": -1.0, "DD-r²SCAN": -0.8, "r²SCAN": -0.2}], "agreement": {"margin": 0.7, "all methods": {"on_each_member's_sign": {"agree": 0, "disagree": 0, "too_close_to_tell": 2}, "on_each_pair's_order": {"agree": 0, "disagree": 0, "too_close_to_tell": 1}}, "DD-r²SCAN against HSE06": {"on_each_member's_sign": {"agree": 1, "disagree": 0, "too_close_to_tell": 1}, "on_each_pair's_order": {"agree": 0, "disagree": 0, "too_close_to_tell": 1}, "mean_difference": 0.2, "mean_absolute_difference_as_percent_of_the_mean_size": 26.7, "mean_absolute_difference_in_changes_between_members_as_percent_of_their_mean_size": null}, "r²SCAN against HSE06": {"on_each_member's_sign": {"agree": 0, "disagree": 0, "too_close_to_tell": 2}, "on_each_pair's_order": {"agree": 0, "disagree": 0, "too_close_to_tell": 1}, "mean_difference": 0.7, "mean_absolute_difference_as_percent_of_the_mean_size": 93.3, "mean_absolute_difference_in_changes_between_members_as_percent_of_their_mean_size": null}}}]}